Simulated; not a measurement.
{"material": "P6₃/mmc BN(0001) on Pmc2₁ ScAlN₂(010) [wurtzite (10-10)]", "family": "junctions of semiconductors and insulators", "design": {"substrate": "ScAlN2", "film": "BN", "fit": 1}, "method": "One abrupt interface between two stoichiometric slabs in vacuum, at 0 K, with the film strained to the substrate. Indices are on the axes of each space group's standard setting. Each crystal was relaxed beforehand in r²SCAN+rVV10 in VASP. The learned potential PET-MAD ranked its faces and endings, and with D3 chose the arrangement, and but for magnetic metals and some other magnets set the film's thinning and inner displacements and each slab's far face, which DFT holds as they are. r²SCAN+rVV10 in our DFT code (PAW, 480 eV, dipole correction) relaxed up to 6 Å on each side of the interface, and the same atoms of each slab alone, for up to three pairs of endings. The values are those of the pair with the highest work of separation less the cost of its two cuts, which is the potential's less what the bare slabs gain in DFT. Band edges are those of the unstrained bulk crystals in HSE06, plus any spin–orbit shift from r²SCAN in VASP, lined up by the atoms' potentials in each slab's middle, and followed to the interface along any field there.", "check_against_measurements": {"summary": "The valence offsets were compared with published measurements on 103 pairs, whatever face was measured, and the conduction offsets on 40, many of them derived from measured gaps. They were 0.91 and 0.93 eV off (root mean square). Half of the valence offsets were within 0.38 eV, but 19 missed by over 1 eV, and the worst by 3.9 eV. Sorted afterwards, those with a face that is said to be made neutral by a partly filled plane, or with a warning of a field, did no better than predicting no change, and those with a gap of over 6 eV were about 1.2 eV off. The work and the dipole are unchecked. About a fifth of the library was added after this comparison: most of its magnets, ordered alloys and semimetals, every crystal of over 24 atoms, and those with Pr, Nd or a noble gas.", "properties": {"valence offset": {"bar": "missed, with a mean error in a change of 0.92 eV, against a bar of 0.35 and 1.76 for predicting no change", "least_change_taken_as_resolved": "0.95 eV"}, "conduction offset": {"bar": "missed, with a mean error in a change of 0.70 eV, against a bar of 0.35 and 1.42 for predicting no change", "least_change_taken_as_resolved": "0.95 eV"}}}, "warnings": ["Under this face, ScAlN₂'s ordered cell has planes with unlike shares of Sc and Al, where a random alloy's are alike. So its bare levels and the values belong to this ordering and ending, and needn't be the alloy's.", "ScAlN₂ is a small ordered cell, which stands for a crystal whose mixed atoms are usually disordered. Its gap and band edges may differ from a random one's by a few tenths of an eV.", "Nothing tests how far the two crystals would react in time, or whether this interface could be grown. Other faces, endings or oxygen contents can give very different values."], "substrate": {"formula": "ScAlN2", "space_group": "Pmc2_1", "lattice_lengths_A": [3.322, 5.916, 4.934], "face": "(010)", "cells_in_the_ending": 1, "outer_planes_before_relaxing": "ScN, AlN at 1.0 Å, AlN at 2.8 Å", "on_the_relaxed_bare_face": "each element's outermost atom lies at a depth of 0.0 Å for Sc, 0.0 Å for N and 0.9 Å for Al", "hse06_gap_eV": 4.21, "r2scan_rvv10_gap_without_spin_orbit_coupling_eV": 3.37, "spin_orbit_coupling_included": false, "bare_ionisation_energy_eV": 4.51, "bare_electron_affinity_eV": 0.3}, "film": {"formula": "BN", "space_group": "P6_3/mmc", "lattice_lengths_A": [2.502, 2.502, 6.471], "face": "(0001)", "cells_in_the_ending": 1, "outer_planes_before_relaxing": "BN, BN at 3.2 Å", "on_the_relaxed_bare_face": "each element's outermost atom lies at a depth of 0.0 Å for N and 0.0 Å for B", "note": "The lattice lengths are the unstrained crystal's, and the bare levels the strained film's.", "hse06_gap_eV": 5.52, "r2scan_rvv10_gap_without_spin_orbit_coupling_eV": 4.72, "spin_orbit_coupling_included": false, "bare_ionisation_energy_eV": 6.67, "bare_electron_affinity_eV": 1.15}, "fit": "12 cells of BN(0001) on 4 of ScAlN₂(010), with [11-20] along [001], in 65.6 Å² and 272 atoms; the film is strained by +2.2% and −1.4% in the plane and +0.7% along its normal", "values": {"valence_offset_eV": -1.86, "conduction_offset_eV": -0.56, "work_of_separation_J_per_m2": 0.67, "shortest_distance_across_A": 1.62, "interface_dipole_eV": 0.29, "alignment": "staggered (type II), with the lower conduction edge in BN and the higher valence edge in ScAlN₂"}, "standard_errors": {}, "definitions": {"valence_offset_eV": "The film's valence edge less the substrate's.", "conduction_offset_eV": "The film's conduction edge less the substrate's.", "work_of_separation_J_per_m2": "The energy to part the interface into two relaxed slabs, with the film still strained.", "shortest_distance_across_A": "The shortest distance between an atom of the substrate and one of the film.", "interface_dipole_eV": "How far joining raises the film's levels against the substrate's, from where a common vacuum level puts them."}, "search": ["the learned potential PET-MAD, with D3's dispersion, relaxed 32 placings, and has a work of separation of 0.52 J/m² for this one", "ScAlN₂ ends, before relaxing and in one cell of its face, in ScN, AlN at 1.0 Å, AlN at 2.8 Å", "BN ends, before relaxing and in one cell of its face, in BN, BN at 3.2 Å", "ScAlN₂'s indices are on its ordered cell's axes, and its (010) is the (10-10) face of its parent wurtzite"], "other_endings": [], "bonding": "shortest distance across 1.62 Å (B–N, the film's atom first); contacts within 1.17 times their covalent radii and 0.7 Å of both atoms' shortest: B–N 1.5 per nm² at 1.62 Å, B–Sc 7.6 per nm² at 2.46–2.94 Å, N–Sc 7.6 per nm² at 2.56–2.75 Å", "structure": {"cell_A": [[0.0, 4.934, 0.0], [-13.287, 0.0, 0.0], [0.0, 0.0, 53.76]], "symbols": "Sc N Al N N Al N Sc Sc N Al N N Al N Sc Sc N Al N N Al N Sc Sc N Al N N Al N Sc Sc N Al N N Al N Sc Sc N Al N N Al N Sc Sc N Al N N Al N Sc Sc N Al N N Al N Sc Sc N Al N N Al N Sc Sc N Al N N Al N Sc Sc N Al N N Al N Sc Sc N Al N N Al N Sc Sc N Al N N Al N Sc Sc N Al N N Al N Sc Sc N Al N N Al N Sc Sc N Al N N Al N Sc B N B N B N B N B N B N B N B N B N B N B N B N B N B N B N B N B N B N B N B N B N B N B N B N B N B N B N B N B N B N B N B N B N B N B N B N B N B N B N B N B N B N B N B N B N B N B N B N B N B N B N B N B N B N B N B N B N B N B N B N B N B N B N B N B N B N B N B N B N B N B N B N", "substrate_atoms": 128, "positions_from_the_learned_potential_A": [[-9.97, 4.9, 6.57], [-9.97, 2.86, 6.59], [-8.31, 2.43, 7.43], [-8.31, 0.51, 7.57], [-8.31, 2.97, 9.24], [-8.31, 4.84, 9.36], [-9.97, 0.31, 10.27], [-9.97, 2.47, 10.31], [-9.97, 0.0, 12.38], [-9.97, 2.77, 12.43], [-8.3, 2.38, 13.36], [-8.3, 0.5, 13.48], [-8.3, 2.96, 15.13], [-8.3, 4.84, 15.25], [-9.97, 0.31, 16.18], [-9.97, 2.47, 16.22], [-9.97, 0.0, 18.3], [-9.97, 2.77, 18.35], [-8.3, 2.38, 19.27], [-8.3, 0.5, 19.39], [-8.3, 2.96, 21.04], [-8.3, 4.84, 21.16], [-9.97, 0.31, 22.09], [-9.97, 2.47, 22.14], [-10.0, 0.01, 24.21], [-10.0, 2.77, 24.26], [-8.32, 2.37, 25.15], [-8.32, 0.5, 25.22], [-8.33, 2.98, 26.93], [-8.31, 4.89, 27.02], [-9.95, 0.41, 27.82], [-9.97, 2.42, 28.01], [-6.65, 4.9, 6.57], [-6.65, 2.86, 6.59], [-4.99, 2.43, 7.43], [-4.99, 0.51, 7.57], [-4.99, 2.97, 9.24], [-4.99, 4.84, 9.36], [-6.65, 0.31, 10.27], [-6.65, 2.47, 10.31], [-6.64, 0.0, 12.38], [-6.64, 2.77, 12.43], [-4.98, 2.38, 13.36], [-4.98, 0.5, 13.48], [-4.98, 2.96, 15.13], [-4.98, 4.84, 15.25], [-6.64, 0.31, 16.18], [-6.64, 2.47, 16.22], [-6.64, 0.0, 18.3], [-6.64, 2.77, 18.35], [-4.98, 2.38, 19.27], [-4.98, 0.5, 19.39], [-4.98, 2.96, 21.04], [-4.98, 4.84, 21.16], [-6.64, 0.31, 22.09], [-6.64, 2.47, 22.14], [-6.64, 0.0, 24.19], [-6.65, 2.77, 24.25], [-4.98, 2.38, 25.16], [-4.97, 0.5, 25.24], [-4.99, 2.98, 26.94], [-4.99, 4.9, 27.04], [-6.65, 0.41, 27.84], [-6.68, 2.44, 27.95], [-3.33, 4.9, 6.57], [-3.33, 2.86, 6.59], [-1.67, 2.43, 7.43], [-1.67, 0.51, 7.57], [-1.67, 2.97, 9.24], [-1.67, 4.84, 9.36], [-3.33, 0.31, 10.27], [-3.33, 2.47, 10.31], [-3.32, 0.0, 12.38], [-3.32, 2.77, 12.43], [-1.66, 2.38, 13.36], [-1.66, 0.5, 13.48], [-1.66, 2.96, 15.13], [-1.66, 4.84, 15.25], [-3.32, 0.31, 16.18], [-3.32, 2.47, 16.22], [-3.32, 0.0, 18.3], [-3.32, 2.77, 18.35], [-1.66, 2.38, 19.27], [-1.66, 0.5, 19.39], [-1.66, 2.96, 21.04], [-1.66, 4.84, 21.16], [-3.32, 0.31, 22.09], [-3.32, 2.47, 22.14], [-3.3, 0.01, 24.21], [-3.3, 2.77, 24.26], [-1.64, 2.38, 25.17], [-1.62, 0.51, 25.32], [-1.62, 2.98, 26.96], [-1.68, 4.88, 27.1], [-3.33, 0.41, 27.86], [-3.32, 2.44, 27.95], [-0.01, 4.9, 6.57], [-0.01, 2.86, 6.59], [-11.63, 2.43, 7.43], [-11.63, 0.51, 7.57], [-11.63, 2.97, 9.24], [-11.63, 4.84, 9.36], [-0.0, 0.31, 10.27], [-0.0, 2.47, 10.31], [0.0, 0.0, 12.38], [0.0, 2.77, 12.43], [-11.63, 2.38, 13.36], [-11.63, 0.5, 13.48], [-11.63, 2.96, 15.13], [-11.63, 4.84, 15.25], [0.0, 0.31, 16.18], [0.0, 2.47, 16.22], [0.0, 0.0, 18.3], [0.0, 2.77, 18.35], [-11.63, 2.38, 19.27], [-11.63, 0.5, 19.39], [-11.63, 2.96, 21.04], [-11.63, 4.84, 21.16], [0.0, 0.31, 22.09], [0.0, 2.47, 22.14], [-0.0, 4.93, 24.2], [-13.29, 2.77, 24.25], [-11.64, 2.37, 25.19], [-11.67, 0.5, 25.31], [-11.66, 2.97, 26.97], [-11.59, 4.87, 27.09], [-13.25, 0.3, 28.16], [-0.01, 2.51, 28.04], [-2.92, 2.64, 47.19], [-2.18, 1.41, 47.19], [-2.21, 1.41, 43.85], [-2.96, 2.65, 43.85], [-2.95, 2.65, 40.48], [-2.2, 1.42, 40.48], [-2.2, 1.42, 37.22], [-2.95, 2.65, 37.23], [-2.92, 2.64, 33.87], [-2.18, 1.4, 33.86], [-2.17, 1.38, 30.54], [-2.95, 2.63, 30.49], [-5.14, 3.87, 47.19], [-4.39, 2.64, 47.19], [-4.43, 2.65, 43.85], [-5.17, 3.88, 43.85], [-5.16, 3.88, 40.48], [-4.42, 2.65, 40.48], [-4.41, 2.65, 37.22], [-5.16, 3.88, 37.23], [-5.14, 3.87, 33.89], [-4.39, 2.63, 33.88], [-4.4, 2.63, 30.72], [-5.14, 3.87, 30.76], [-2.92, 0.17, 47.19], [-2.18, 3.87, 47.19], [-2.21, 3.88, 43.85], [-2.96, 0.18, 43.85], [-2.95, 0.18, 40.48], [-2.2, 3.88, 40.48], [-2.2, 3.88, 37.22], [-2.95, 0.18, 37.23], [-2.93, 0.17, 33.87], [-2.18, 3.87, 33.86], [-2.17, 3.88, 30.5], [-2.91, 0.16, 30.74], [-5.14, 1.41, 47.19], [-4.39, 0.17, 47.19], [-4.43, 0.18, 43.85], [-5.17, 1.41, 43.85], [-5.16, 1.42, 40.48], [-4.42, 0.18, 40.48], [-4.41, 0.18, 37.22], [-5.16, 1.42, 37.23], [-5.14, 1.4, 33.89], [-4.39, 0.17, 33.88], [-4.37, 0.16, 30.75], [-5.14, 1.39, 30.76], [-7.35, 2.64, 47.19], [-6.6, 1.41, 47.19], [-6.64, 1.41, 43.85], [-7.39, 2.65, 43.85], [-7.38, 2.65, 40.48], [-6.63, 1.42, 40.48], [-6.63, 1.42, 37.22], [-7.38, 2.65, 37.23], [-7.36, 2.64, 33.89], [-6.61, 1.4, 33.89], [-6.61, 1.37, 30.73], [-7.34, 2.63, 30.59], [-9.57, 3.87, 47.19], [-8.82, 2.64, 47.19], [-8.86, 2.65, 43.85], [-9.6, 3.88, 43.85], [-9.59, 3.88, 40.48], [-8.85, 2.65, 40.48], [-8.84, 2.65, 37.22], [-9.59, 3.88, 37.23], [-9.57, 3.87, 33.87], [-8.82, 2.63, 33.87], [-8.83, 2.63, 30.64], [-9.57, 3.86, 30.56], [-7.35, 0.17, 47.19], [-6.6, 3.87, 47.19], [-6.64, 3.88, 43.85], [-7.39, 0.18, 43.85], [-7.38, 0.18, 40.48], [-6.63, 3.88, 40.48], [-6.63, 3.88, 37.22], [-7.38, 0.18, 37.23], [-7.36, 0.17, 33.89], [-6.61, 3.87, 33.89], [-6.61, 3.88, 30.72], [-7.37, 0.16, 30.81], [-9.57, 1.41, 47.19], [-8.82, 0.17, 47.19], [-8.86, 0.18, 43.85], [-9.6, 1.41, 43.85], [-9.59, 1.42, 40.48], [-8.85, 0.18, 40.48], [-8.84, 0.18, 37.22], [-9.59, 1.42, 37.23], [-9.57, 1.4, 33.87], [-8.82, 0.17, 33.88], [-8.83, 0.16, 30.63], [-9.57, 1.41, 30.6], [-11.78, 2.64, 47.19], [-11.03, 1.41, 47.19], [-11.07, 1.41, 43.85], [-11.82, 2.65, 43.85], [-11.81, 2.65, 40.48], [-11.06, 1.42, 40.48], [-11.06, 1.42, 37.22], [-11.81, 2.65, 37.23], [-11.79, 2.63, 33.84], [-11.04, 1.4, 33.84], [-11.06, 1.37, 30.47], [-11.8, 2.63, 30.36], [-0.71, 3.87, 47.19], [-13.25, 2.64, 47.19], [-13.28, 2.65, 43.85], [-0.75, 3.88, 43.85], [-0.73, 3.88, 40.48], [-13.27, 2.65, 40.48], [-13.27, 2.65, 37.22], [-0.73, 3.88, 37.23], [-0.71, 3.87, 33.84], [-13.25, 2.63, 33.82], [-13.29, 2.64, 30.48], [-0.74, 3.85, 30.26], [-11.78, 0.17, 47.19], [-11.03, 3.87, 47.19], [-11.07, 3.88, 43.85], [-11.82, 0.18, 43.85], [-11.81, 0.18, 40.48], [-11.06, 3.88, 40.48], [-11.06, 3.88, 37.22], [-11.81, 0.18, 37.23], [-11.79, 0.17, 33.83], [-11.04, 3.87, 33.84], [-11.06, 3.89, 30.45], [-11.79, 0.16, 30.37], [-0.71, 1.41, 47.19], [-13.25, 0.17, 47.19], [-13.28, 0.18, 43.85], [-0.75, 1.41, 43.85], [-0.73, 1.42, 40.48], [-13.27, 0.18, 40.48], [-13.27, 0.18, 37.22], [-0.73, 1.42, 37.23], [-0.71, 1.4, 33.84], [-13.25, 0.17, 33.84], [-13.26, 0.19, 29.78], [-0.73, 1.42, 30.36]], "relaxed_positions_A": [[-9.97, 4.9, 6.57], [-9.97, 2.86, 6.59], [-8.31, 2.43, 7.43], [-8.31, 0.51, 7.57], [-8.31, 2.97, 9.24], [-8.31, 4.84, 9.36], [-9.97, 0.31, 10.27], [-9.97, 2.47, 10.31], [-9.97, 0.0, 12.38], [-9.97, 2.77, 12.43], [-8.3, 2.38, 13.36], [-8.3, 0.5, 13.48], [-8.3, 2.96, 15.13], [-8.3, 4.84, 15.25], [-9.97, 0.31, 16.18], [-9.97, 2.47, 16.22], [-9.97, 0.0, 18.3], [-9.97, 2.77, 18.35], [-8.3, 2.38, 19.27], [-8.3, 0.5, 19.39], [-8.3, 2.96, 21.04], [-8.3, 4.84, 21.16], [-9.97, 0.31, 22.09], [-9.97, 2.47, 22.14], [-9.98, 0.0, 24.21], [-9.98, 2.77, 24.26], [-8.3, 2.37, 25.16], [-8.3, 0.49, 25.23], [-8.31, 2.96, 26.95], [-8.29, 4.88, 27.04], [-9.94, 0.41, 27.83], [-9.95, 2.4, 28.0], [-6.65, 4.9, 6.57], [-6.65, 2.86, 6.59], [-4.99, 2.43, 7.43], [-4.99, 0.51, 7.57], [-4.99, 2.97, 9.24], [-4.99, 4.84, 9.36], [-6.65, 0.31, 10.27], [-6.65, 2.47, 10.31], [-6.64, 0.0, 12.38], [-6.64, 2.77, 12.43], [-4.98, 2.38, 13.36], [-4.98, 0.5, 13.48], [-4.98, 2.96, 15.13], [-4.98, 4.84, 15.25], [-6.64, 0.31, 16.18], [-6.64, 2.47, 16.22], [-6.64, 0.0, 18.3], [-6.64, 2.77, 18.35], [-4.98, 2.38, 19.27], [-4.98, 0.5, 19.39], [-4.98, 2.96, 21.04], [-4.98, 4.84, 21.16], [-6.64, 0.31, 22.09], [-6.64, 2.47, 22.14], [-6.63, -0.0, 24.19], [-6.64, 2.78, 24.25], [-4.97, 2.37, 25.16], [-4.96, 0.5, 25.24], [-4.97, 2.98, 26.95], [-4.98, 4.89, 27.05], [-6.64, 0.41, 27.86], [-6.65, 2.44, 27.98], [-3.33, 4.9, 6.57], [-3.33, 2.86, 6.59], [-1.67, 2.43, 7.43], [-1.67, 0.51, 7.57], [-1.67, 2.97, 9.24], [-1.67, 4.84, 9.36], [-3.33, 0.31, 10.27], [-3.33, 2.47, 10.31], [-3.32, 0.0, 12.38], [-3.32, 2.77, 12.43], [-1.66, 2.38, 13.36], [-1.66, 0.5, 13.48], [-1.66, 2.96, 15.13], [-1.66, 4.84, 15.25], [-3.32, 0.31, 16.18], [-3.32, 2.47, 16.22], [-3.32, 0.0, 18.3], [-3.32, 2.77, 18.35], [-1.66, 2.38, 19.27], [-1.66, 0.5, 19.39], [-1.66, 2.96, 21.04], [-1.66, 4.84, 21.16], [-3.32, 0.31, 22.09], [-3.32, 2.47, 22.14], [-3.29, 0.01, 24.22], [-3.29, 2.78, 24.26], [-1.64, 2.37, 25.18], [-1.61, 0.5, 25.33], [-1.62, 2.97, 26.97], [-1.68, 4.87, 27.12], [-3.32, 0.41, 27.87], [-3.32, 2.44, 27.98], [-0.01, 4.9, 6.57], [-0.01, 2.86, 6.59], [-11.63, 2.43, 7.43], [-11.63, 0.51, 7.57], [-11.63, 2.97, 9.24], [-11.63, 4.84, 9.36], [-0.0, 0.31, 10.27], [-0.0, 2.47, 10.31], [0.0, 0.0, 12.38], [0.0, 2.77, 12.43], [-11.63, 2.38, 13.36], [-11.63, 0.5, 13.48], [-11.63, 2.96, 15.13], [-11.63, 4.84, 15.25], [0.0, 0.31, 16.18], [0.0, 2.47, 16.22], [0.0, 0.0, 18.3], [0.0, 2.77, 18.35], [-11.63, 2.38, 19.27], [-11.63, 0.5, 19.39], [-11.63, 2.96, 21.04], [-11.63, 4.84, 21.16], [0.0, 0.31, 22.09], [0.0, 2.47, 22.14], [0.0, 4.93, 24.21], [-13.28, 2.78, 24.25], [-11.63, 2.37, 25.18], [-11.66, 0.49, 25.32], [-11.64, 2.95, 26.97], [-11.58, 4.86, 27.1], [-13.24, 0.28, 28.19], [0.01, 2.51, 28.04], [-2.95, 2.63, 47.11], [-2.21, 1.4, 47.11], [-2.24, 1.4, 43.77], [-2.99, 2.63, 43.77], [-2.98, 2.64, 40.4], [-2.23, 1.41, 40.39], [-2.23, 1.4, 37.14], [-2.98, 2.64, 37.14], [-2.92, 2.64, 33.87], [-2.17, 1.4, 33.85], [-2.2, 1.38, 30.55], [-2.97, 2.63, 30.51], [-5.17, 3.86, 47.11], [-4.42, 2.63, 47.11], [-4.46, 2.63, 43.77], [-5.21, 3.87, 43.77], [-5.2, 3.87, 40.4], [-4.45, 2.64, 40.39], [-4.45, 2.64, 37.14], [-5.19, 3.87, 37.14], [-5.13, 3.87, 33.89], [-4.39, 2.64, 33.88], [-4.43, 2.63, 30.7], [-5.17, 3.87, 30.7], [-2.95, 0.16, 47.11], [-2.21, 3.86, 47.11], [-2.24, 3.87, 43.77], [-2.99, 0.17, 43.77], [-2.98, 0.17, 40.4], [-2.23, 3.87, 40.39], [-2.23, 3.87, 37.14], [-2.98, 0.17, 37.14], [-2.92, 0.17, 33.86], [-2.17, 3.87, 33.85], [-2.2, 3.88, 30.53], [-2.94, 0.16, 30.75], [-5.17, 1.4, 47.11], [-4.42, 0.16, 47.11], [-4.46, 0.17, 43.77], [-5.21, 1.4, 43.77], [-5.2, 1.41, 40.4], [-4.45, 0.17, 40.39], [-4.45, 0.17, 37.14], [-5.19, 1.4, 37.14], [-5.13, 1.4, 33.89], [-4.39, 0.17, 33.89], [-4.4, 0.17, 30.7], [-5.17, 1.4, 30.72], [-7.38, 2.63, 47.11], [-6.64, 1.4, 47.11], [-6.67, 1.4, 43.77], [-7.42, 2.63, 43.77], [-7.41, 2.64, 40.4], [-6.66, 1.41, 40.39], [-6.66, 1.4, 37.14], [-7.41, 2.64, 37.14], [-7.35, 2.64, 33.9], [-6.6, 1.4, 33.9], [-6.63, 1.37, 30.71], [-7.37, 2.63, 30.58], [-9.6, 3.86, 47.11], [-8.85, 2.63, 47.11], [-8.89, 2.63, 43.77], [-9.64, 3.87, 43.77], [-9.62, 3.87, 40.4], [-8.88, 2.64, 40.39], [-8.88, 2.64, 37.14], [-9.62, 3.87, 37.14], [-9.57, 3.87, 33.86], [-8.82, 2.64, 33.87], [-8.86, 2.64, 30.68], [-9.6, 3.86, 30.63], [-7.38, 0.16, 47.11], [-6.64, 3.86, 47.11], [-6.67, 3.87, 43.77], [-7.42, 0.17, 43.77], [-7.41, 0.17, 40.4], [-6.66, 3.87, 40.39], [-6.66, 3.87, 37.14], [-7.41, 0.17, 37.14], [-7.35, 0.17, 33.89], [-6.6, 3.87, 33.9], [-6.64, 3.88, 30.71], [-7.4, 0.16, 30.82], [-9.6, 1.4, 47.11], [-8.85, 0.16, 47.11], [-8.89, 0.17, 43.77], [-9.64, 1.4, 43.77], [-9.62, 1.41, 40.4], [-8.88, 0.17, 40.39], [-8.88, 0.17, 37.14], [-9.62, 1.4, 37.14], [-9.57, 1.4, 33.86], [-8.82, 0.17, 33.88], [-8.85, 0.17, 30.67], [-9.6, 1.41, 30.65], [-11.81, 2.63, 47.11], [-11.07, 1.4, 47.11], [-11.1, 1.4, 43.77], [-11.85, 2.63, 43.77], [-11.84, 2.64, 40.4], [-11.09, 1.41, 40.39], [-11.09, 1.4, 37.14], [-11.84, 2.64, 37.14], [-11.78, 2.64, 33.83], [-11.03, 1.4, 33.84], [-11.08, 1.37, 30.51], [-11.82, 2.63, 30.37], [-0.74, 3.86, 47.11], [-13.28, 2.63, 47.11], [-13.32, 2.63, 43.77], [-0.78, 3.87, 43.77], [-0.77, 3.87, 40.4], [-13.31, 2.64, 40.39], [-13.3, 2.64, 37.14], [-0.77, 3.87, 37.14], [-0.71, 3.87, 33.83], [-13.25, 2.64, 33.81], [-13.32, 2.65, 30.49], [-0.76, 3.86, 30.3], [-11.81, 0.16, 47.11], [-11.07, 3.86, 47.11], [-11.1, 3.87, 43.77], [-11.85, 0.17, 43.77], [-11.84, 0.17, 40.4], [-11.09, 3.87, 40.39], [-11.09, 3.87, 37.14], [-11.84, 0.17, 37.14], [-11.78, 0.17, 33.83], [-11.03, 3.87, 33.84], [-11.08, 3.9, 30.49], [-11.81, 0.17, 30.4], [-0.74, 1.4, 47.11], [-13.28, 0.16, 47.11], [-13.32, 0.17, 43.77], [-0.78, 1.4, 43.77], [-0.77, 1.41, 40.4], [-13.31, 0.17, 40.39], [-13.3, 0.17, 37.14], [-0.77, 1.4, 37.14], [-0.71, 1.4, 33.83], [-13.25, 0.17, 33.83], [-13.28, 0.19, 29.81], [-0.76, 1.42, 30.37]], "largest_force_eV_per_A": 0.047}, "run_times": ["structure search with the learned potential PET-MAD and D3 (272 atoms): 1,149 s on 16 vCPUs (AMD EPYC).", "r²SCAN+rVV10 potentials and edges of a bulk crystal in our DFT code, 2 runs (4 to 8 atoms): 3 to 4 s each on 16 vCPUs (AMD EPYC).", "HSE06 band edges of a bulk crystal in our DFT code, 2 runs (4 to 8 atoms): 4 to 5 s each on 16 vCPUs (AMD EPYC).", "r²SCAN+rVV10 relaxation of a slab in our DFT code, 3 runs (128 to 272 atoms): 43 to 612 s each on 16 vCPUs (AMD EPYC).", "r²SCAN+rVV10 single point of a slab in our DFT code, 3 runs (128 to 272 atoms): 25 to 223 s each on 16 vCPUs (AMD EPYC, Intel Xeon)."]}